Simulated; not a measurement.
{"series": "Pairs of F on a site of O with a defect on a site of O in β-Ga2O3, at the charge +1", "what_changes": "the partner", "about": "These values are gathered from the members' own records, and the series may have further members that aren't given here. A pair of members is compared in the methods that have both. The methods disagree on it if two put it in opposite orders, each by more than any stated margin, and it's otherwise too close to tell if one is within that margin. Signs are counted likewise. A percentage is null where the mean size is within the margin. Agreement between methods doesn't show that they're right.", "quantities": [{"quantity": "the relaxation volume with the Fermi level tied to the conduction band's edge, in Å³", "methods_and_checks": ["Plane-wave PAW DFT, from supercells' stresses, with each method on its own lattice. Against measurements, and as a share of their mean size, HSE06 missed the volumes of 12 dopants in Si, Ge, GaAs and diamond by 20% on average, the pressure shifts of 16 levels in Si, Ge, GaAs and InP by 19%, and the traceless dipoles of 6 defects in Si and diamond by 26%, with every clear sign right. Most of those levels' shifts are largely the band's own. No other host was checked, and so no oxide or nitride."], "members": [{"member": "C on a site of O", "HSE06": 15.0, "DD-r²SCAN": 14.5, "r²SCAN": 14.4}, {"member": "N on a site of O", "HSE06": 11.1, "DD-r²SCAN": 10.7, "r²SCAN": 10.5}, {"member": "a vacancy of O", "HSE06": 5.7, "DD-r²SCAN": 5.2, "r²SCAN": 5.0}], "agreement": {"margin": 0.7, "all methods": {"on_each_member's_sign": {"agree": 3, "disagree": 0}, "on_each_pair's_order": {"agree": 3, "disagree": 0}}, "DD-r²SCAN against HSE06": {"on_each_member's_sign": {"agree": 3, "disagree": 0}, "on_each_pair's_order": {"agree": 3, "disagree": 0}, "mean_difference": -0.467, "mean_absolute_difference_as_percent_of_the_mean_size": 4.4, "mean_absolute_difference_in_changes_between_members_as_percent_of_their_mean_size": 1.1}, "r²SCAN against HSE06": {"on_each_member's_sign": {"agree": 3, "disagree": 0}, "on_each_pair's_order": {"agree": 3, "disagree": 0}, "mean_difference": -0.633, "mean_absolute_difference_as_percent_of_the_mean_size": 6.0, "mean_absolute_difference_in_changes_between_members_as_percent_of_their_mean_size": 1.1}}}]}